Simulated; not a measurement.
{"material": "a (001) superlattice of perovskite BaTiO₃ and BaZrO₃, with 3 and 1 planes of cations in turn, stress-free", "wanted": "its energy against competing phases", "series": ["a (001) superlattice of perovskite BaTiO₃ and BaZrO₃, stress-free: the number of planes of each changes", "a (001) superlattice of perovskite BaTiO₃ and another oxide, with 3 and 1 planes of cations in turn, stress-free: that oxide changes", "a (hkl) superlattice of perovskite BaTiO₃ and BaZrO₃, with 3 and 1 planes of cations in turn, stress-free: the layers' plane changes"], "method": "Plane-wave PAW DFT in VASP 6.6.1 (a patched build, r10), at 0 K and without spin, in a neutral periodic cell, Ba₈Ti₆Zr₂O₂₄. It has a cutoff of 600 eV, mostly the GW potentials, a correction for Pulay stress, and 8 k-points, moved a quarter of a step off Γ. The learned potential PET-MAD searched for distortions from 34 shaken starts, and PBEsol relaxed its lowest 3 minima and went on from the lowest. Each functional relaxed the atoms and the lattice itself, and went on downhill wherever a vibration at Γ was unstable, alone or with a strain, whose stiffness was taken from the learned potential. So only distortions with this cell's period were tried. Each other phase has its own search and relaxations, in a cell and on a k-mesh of its own. HSE06's energies are for the r²SCAN+rVV10 structures, as PBEsol's on a fine k-mesh plus the hybrid's change from it on a coarse one.", "definitions": "A formula unit is that of the undoped host, BaTiO₃, with its share of any added or missing atoms. Energies have no zero-point or thermal part, and no surfaces. A cell's framework is the bonds of the cations on Ti's sites, up to 1.3 times each one's mean length. The cell counts as its phase while it keeps most of the ideal framework's bonds, gains few others, and keeps roughly its shape, so it may be tilted, distorted, or rebuilt around a dopant. Coordinations are Hoppe's effective ones. Other compounds of these elements, which weren't tried, may lie lower.", "known_errors": ["These energies have no check against measurements for such oxides.", "No superlattice has a check against measurements.", "In four cases, finer k-meshes moved these energies by up to 1.5 meV per formula unit (6% of that difference), and HSE06's by up to 4 meV (1% of that one).", "The learned potential slightly favours polar forms. Of the first 135 cells that were searched again from another seed, two ended lower, by 1 and 4 meV per formula unit. "], "a_formula_unit_could_split_into": {"perovskite BaTiO₃": 0.75, "perovskite BaZrO₃": 0.25}, "its energy over the compounds into which it could split, in meV per formula unit": {"r²SCAN+rVV10": 32.3, "PBEsol": 33.0, "LDA": 45.4, "HSE06": 21.6, "methods_agree_on_the_sign": "yes"}, "each_phase_in_r²SCAN+rVV10": {"perovskite": {"space_group": "Pmc2_1", "a_b_c_A": [4.105, 4.105, 3.993], "volume_per_formula_unit_A3": 67.3, "mean_bond_A_and_coordination": {"Ba": [2.867, 11.7], "Ti": [1.926, 4.6], "Zr": [2.077, 5.9]}, "framework's_bonds": {"ideal": 48, "lost": 0, "new": 0}, "largest_shift_from_an_ideal_site_A": 0.24, "HSE06_gap_eV": 4.05}, "perovskite BaTiO₃": {"space_group": "R3m", "a_b_c_A": [4.005, 4.005, 4.007], "volume_per_formula_unit_A3": 64.27, "mean_bond_A_and_coordination": {"Ba": [2.829, 11.9], "Ti": [1.952, 5.1]}, "framework's_bonds": {"ideal": 24, "lost": 0, "new": 0}, "largest_shift_from_an_ideal_site_A": 0.19, "HSE06_gap_eV": 3.87}, "perovskite BaZrO₃": {"space_group": "I4/mcm", "a_b_c_A": [4.192, 4.197, 4.192], "volume_per_formula_unit_A3": 73.77, "mean_bond_A_and_coordination": {"Ba": [2.96, 11.9], "Zr": [2.098, 6.0]}, "framework's_bonds": {"ideal": 24, "lost": 0, "new": 0}, "largest_shift_from_an_ideal_site_A": 0.1, "HSE06_gap_eV": 4.75}}, "run_times": ["a search with the learned potential PET-MAD, 3 runs (20 to 40 atoms): 70 to 194 s each on 16 vCPUs (AMD EPYC, Intel Xeon).", "PBEsol relaxation in VASP, 4 runs (40 atoms): 524 to 1,139 s each on 32 vCPUs (AMD EPYC).", "PBEsol forces on displaced atoms in VASP, 4 runs (40 atoms): 1,252 to 2,078 s each on 32 vCPUs (AMD EPYC, Intel Xeon).", "r²SCAN+rVV10 relaxation in VASP, 2 runs (40 atoms): 1,762 to 2,209 s each on 32 vCPUs (Intel Xeon).", "PBEsol permittivity and Born charges by perturbation theory in VASP, 2 runs (40 atoms): 2,005 to 3,387 s each on 32 vCPUs (AMD EPYC).", "r²SCAN+rVV10 forces on displaced atoms in VASP, 4 runs (40 atoms): 1,156 to 2,465 s each on 32 vCPUs (AMD EPYC, Intel Xeon).", "r²SCAN+rVV10 relaxation under constant forces in VASP, 4 runs (40 atoms): 618 to 2,948 s each on 32 vCPUs (AMD EPYC).", "r²SCAN+rVV10 levels on a fine mesh in VASP (40 atoms): 421 s on 32 vCPUs (Intel Xeon).", "PBEsol relaxation under constant forces in VASP (40 atoms): 542 s on 32 vCPUs (AMD EPYC).", "PBEsol levels on a fine mesh in VASP, 2 runs (40 atoms): 461 to 485 s each on 32 vCPUs (AMD EPYC).", "LDA relaxation in VASP (40 atoms): 533 s on 32 vCPUs (AMD EPYC).", "LDA forces on displaced atoms in VASP (40 atoms): 1,701 s on 32 vCPUs (AMD EPYC).", "LDA permittivity and Born charges by perturbation theory in VASP (40 atoms): 2,245 s on 32 vCPUs (AMD EPYC).", "LDA relaxation under constant forces in VASP (40 atoms): 401 s on 32 vCPUs (AMD EPYC).", "LDA levels on a fine mesh in VASP (40 atoms): 332 s on 32 vCPUs (AMD EPYC).", "HSE06 single point in VASP, 3 runs (20 to 40 atoms): 317 to 2,281 s each on 32 vCPUs (AMD EPYC, Intel Xeon).", "dielectric-dependent hybrid single point in VASP (40 atoms): 1,999 s on 32 vCPUs (AMD EPYC).", "PBEsol relaxation in VASP, 8 runs (20 atoms): 161 to 1,376 s each on 16 vCPUs (AMD EPYC, Intel Xeon).", "PBEsol forces on displaced atoms in VASP, 3 runs (20 atoms): 767 to 1,087 s each on 16 vCPUs (AMD EPYC).", "r²SCAN+rVV10 relaxation in VASP, 3 runs (20 atoms): 628 to 1,271 s each on 16 vCPUs (AMD EPYC, Intel Xeon).", "PBEsol permittivity and Born charges by perturbation theory in VASP, 2 runs (20 atoms): 784 to 1,120 s each on 16 vCPUs (AMD EPYC, Intel Xeon).", "r²SCAN+rVV10 forces on displaced atoms in VASP, 4 runs (20 atoms): 716 to 1,099 s each on 16 vCPUs (AMD EPYC).", "LDA relaxation in VASP, 2 runs (20 atoms): 174 to 296 s each on 16 vCPUs (AMD EPYC, Intel Xeon).", "LDA forces on displaced atoms in VASP, 2 runs (20 atoms): 508 to 547 s each on 16 vCPUs (AMD EPYC).", "PBEsol levels on a fine mesh in VASP, 2 runs (20 atoms): 147 to 291 s each on 16 vCPUs (AMD EPYC, Intel Xeon)."]}